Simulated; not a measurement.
{"subject": "a clean grain boundary", "material": "RhAl (CsCl type)", "boundary": "Σ41 (443)[1-10] symmetric tilt boundary", "method": "Plane-wave PAW DFT in our DFT code, at 0 K, without vibrations or spin–orbit coupling. The cell is a periodic bicrystal of 104 atoms, with two equivalent boundaries about 13 Å apart. r²SCAN relaxed its atoms (to 0.01 eV/Å, from a shaken start in place of the program's test for saddles) and its third vector, with the other two held at r²SCAN's bulk lattice. The boundary's energy is the bicrystal's excess over the perfect crystal, on the same k-points in the plane. The work of separation is the energy to part one boundary into two faces in the same repeat, so it has no plastic work and no larger reconstruction. The faces are as the cut leaves them, and may keep part of the boundary. r²SCAN relaxed the faces on a coarser mesh, and their energy is on the bicrystal's. The values in PBEsol and RPBE are single points on r²SCAN's structures, scaled evenly to each method's own bulk volume. The bicrystal's mesh has 64 k-points, a Gaussian smearing of 0.15 eV is extrapolated to none, and the smooth cutoff's middle is 450 eV in r²SCAN, 450 eV in PBEsol and 450 eV in RPBE. The search for lower electronic states was on for these energies.", "search": "Potentials only proposed the structures. 2,921 trials, many with annealing, varied the grains' slide and the boundary's number of atoms, in repeats of up to 2 coincidence cells, at the crystal's own composition. Most ran on the learned potential NEP89, and the learned potential PET-MAD ranked the best. The first two searches, which were independent, did not end on the same energy. r²SCAN relaxed 4 candidates, and this is the lowest that ended soundly, or the simplest within 0.003 J/m² plus 0.7% of it. The cut is the weakest that the potential found among 95 flat and wavy ones, with the two weakest compared in r²SCAN.", "lab_check": "Our energies of conducting compounds' boundaries have no lab check, as we found no usable measurement.", "our_tests": "These are of samples from all our crystals. Of 62 boundaries searched again, about three times as long and from other seeds, 4 fell by 3 to 5% in energy and no other by over 1%. In 30, grains 1.7 times as thick changed the energy by 1.3% on average (at most 6.5%), and the excess volume by 0.03 Å (10% of its mean). Relaxing 13 again, with no symmetry and the program's own tolerances and test for saddles, left 12 within 0.5%, while one grain of the other transformed. On six, VASP's r²SCAN was within 3% of our DFT code's in the work of separation, and in the energy within 4%, or 0.003 J/m² for a twin of 0.02.", "doubts": ["Its work of separation is an upper bound, as a larger repeat or a further search may find a weaker cut.", "Some of these results are doubtful; see the notes after them."], "geometry": {"relation": "The upper grain is the lower one turned by 180° about the boundary's normal.", "disorientation_deg": 55.9, "lower_grain's_directions": {"x": "[1-10]", "y": "[33-8]"}, "r²SCAN_lattice_constants_A": [2.979, 2.979, 2.979], "in_series": ["symmetric tilt about [1-10], at 124.1° (the tilt angle, which is 0° on (001))"]}, "boundary_energy_J_m2": {"r²SCAN": 1.682, "PBEsol": 1.619, "RPBE": 1.426}, "work_of_separation_J_m2": {"r²SCAN": 3.12, "PBEsol": 3.34, "RPBE": 2.53}, "agreement": "The methods agree on the sign of the boundary's energy, and span 15% of r²SCAN's value. The methods agree on the sign of the work of separation, and span 26% of r²SCAN's value.", "r²SCAN_form": {"about": "A bond joins unlike atoms within 3.22 Å, so any between like atoms go uncounted. An atom is disturbed if its nearest shells, of twelve or more atoms, lie, as a root mean square, over a tenth of the shortest bond from their places in either grain. A hole's radius is the distance from its middle to the nearest nucleus. Counts are for one boundary.", "excess_volume_A3_per_A2": 0.51, "repeat_in_coincidence_cells": 1, "repeat's_area_A2": 56.8, "the_boundary's_plane_is": "no mirror or glide plane", "disturbed_atoms_per_nm2": 37.0, "net_bonds_missing_per_nm2": 15.8, "bonds_cut_in_separation_per_nm2": 24.6, "shortest_distances_A": {"bicrystal": {"Al–Al": 2.46, "Al–Rh": 2.38, "Rh–Rh": 2.67}, "bulk": {"Al–Al": 2.98, "Al–Rh": 2.58, "Rh–Rh": 2.98}}, "roomiest_hole's_radius_A": {"bicrystal": 2.16, "bulk": 1.67}}, "r²SCAN_sites": {"about": "The 12 most disturbed of the boundary's unlike sites, and then the bulk's.", "columns": ["element", "height_over_the_boundary_A", "in_each_repeat", "bonds", "shortest_bond_A", "mean_bond_A", "voronoi_volume_A3", "bader_charge_e"], "rows": [["Rh", -0.96, 1, 6, 2.46, 2.52, 13.8, -2.26], ["Al", -0.91, 1, 10, 2.53, 2.83, 16.2, 1.8], ["Al", 1.75, 1, 8, 2.6, 2.77, 16.5, 1.81], ["Al", 0.23, 1, 6, 2.38, 2.57, 13.5, 1.83], ["Al", -0.85, 1, 7, 2.56, 2.65, 15.5, 1.86], ["Rh", 0.15, 1, 7, 2.49, 2.64, 14.5, -1.98], ["Al", 1.59, 1, 7, 2.56, 2.73, 16.4, 1.84], ["Rh", -2.26, 1, 7, 2.47, 2.61, 13.9, -2.05], ["Rh", 1.7, 1, 7, 2.48, 2.57, 13.6, -2.28], ["Rh", 0.4, 1, 7, 2.46, 2.61, 13.8, -2.08], ["Rh", 2.97, 1, 7, 2.5, 2.57, 13.7, -2.37], ["Al", -2.23, 1, 7, 2.43, 2.54, 12.8, 2.03], ["Rh", "bulk", null, 8, 2.58, 2.58, 13.2, -2.15], ["Al", "bulk", null, 8, 2.58, 2.58, 13.2, 2.15]]}, "r²SCAN_other_forms": [{"repeat_in_coincidence_cells": 1, "boundary_energy_J_m2": 1.699, "excess_volume_A3_per_A2": 0.44}, {"repeat_in_coincidence_cells": 1, "boundary_energy_J_m2": 1.708, "excess_volume_A3_per_A2": 0.44}], "r²SCAN_structure": {"about": "The relaxed bicrystal, in Cartesian Å. One boundary lies at z = 12.60, and the other at about 0.", "cell": [[4.212, 0.0, 0.0], [-2.106, 13.486, 0.0], [0.0, 0.0, 25.203]], "atoms": ["Rh 3.16 2.55 0.15", "Al -1.05 12.27 0.23", "Rh -1.05 7.43 0.40", "Rh 1.05 11.06 0.77", "Al 1.05 6.13 0.95", "Al -1.05 9.74 1.49", "Al 3.16 0.12 1.59", "Rh 3.16 4.83 1.70", "Al 1.05 3.30 1.75", "Rh 1.05 8.47 2.17", "Rh -1.05 12.12 2.60", "Al -1.05 7.14 2.84", "Rh 3.16 2.28 2.97", "Al 1.05 10.80 3.24", "Rh 1.05 5.86 3.53", "Al 1.05 0.98 3.55", "Rh -1.05 9.47 4.03", "Al 3.16 4.54 4.16", "Rh 1.05 13.12 4.34", "Al 1.05 8.15 4.66", "Rh 1.05 3.24 4.83", "Al -1.05 11.80 5.11", "Rh -1.05 6.86 5.39", "Al 3.16 1.93 5.45", "Rh 1.05 10.48 5.83", "Al 1.05 5.54 6.04", "Rh 1.05 0.60 6.19", "Al -1.05 9.16 6.56", "Rh 3.16 4.23 6.67", "Al 1.05 12.78 6.90", "Rh 1.05 7.86 7.23", "Al 1.05 2.93 7.36", "Rh -1.05 11.47 7.69", "Al 3.16 6.54 7.90", "Rh 3.16 1.60 7.96", "Al 1.05 10.14 8.43", "Rh 1.05 5.22 8.52", "Al 1.05 0.31 8.80", "Rh -1.05 8.82 9.11", "Al 3.16 3.92 9.19", "Rh 1.05 12.49 9.49", "Rh 1.05 2.61 9.86", "Al 1.05 7.45 9.89", "Al -1.05 11.18 10.28", "Rh 3.16 6.14 10.34", "Al 3.16 1.33 10.37", "Rh 1.05 9.79 10.91", "Rh 1.05 0.11 11.46", "Rh 3.16 3.51 11.64", "Al 1.05 4.91 11.69", "Al -1.05 8.44 11.75", "Al 1.05 12.06 12.04", "Rh -1.05 10.93 12.75", "Al 3.16 1.22 12.83", "Rh 3.16 6.05 13.01", "Rh 1.05 2.43 13.37", "Al 1.05 7.36 13.55", "Al 3.16 3.75 14.09", "Al -1.05 13.36 14.19", "Rh -1.05 8.66 14.30", "Al 1.05 10.19 14.35", "Rh 1.05 5.01 14.77", "Rh 3.16 1.37 15.21", "Al 3.16 6.35 15.45", "Rh -1.05 11.21 15.57", "Al 1.05 2.69 15.85", "Rh 1.05 7.63 16.13", "Al 1.05 12.50 16.16", "Rh 3.16 4.01 16.63", "Al -1.05 8.95 16.76", "Rh 1.05 0.37 16.94", "Al 1.05 5.34 17.26", "Rh 1.05 10.24 17.43", "Al 3.16 1.69 17.72", "Rh 3.16 6.63 17.99", "Al -1.05 11.56 18.05", "Rh 1.05 3.01 18.43", "Al 1.05 7.95 18.64", "Rh 1.05 12.88 18.80", "Al 3.16 4.33 19.17", "Rh -1.05 9.26 19.28", "Al 1.05 0.70 19.50", "Rh 1.05 5.62 19.83", "Al 1.05 10.56 19.96", "Rh 3.16 2.02 20.29", "Al -1.05 6.95 20.51", "Rh -1.05 11.88 20.56", "Al 1.05 3.35 21.03", "Rh 1.05 8.27 21.12", "Al 1.05 13.17 21.40", "Rh 3.16 4.66 21.71", "Al -1.05 9.56 21.80", "Rh 1.05 1.00 22.09", "Rh 1.05 10.87 22.46", "Al 1.05 6.04 22.49", "Al 3.16 2.31 22.88", "Rh -1.05 7.34 22.94", "Al -1.05 12.15 22.97", "Rh 1.05 3.70 23.51", "Rh 1.05 13.38 24.07", "Rh -1.05 9.98 24.24", "Al 1.05 8.57 24.29", "Al 3.16 5.04 24.35", "Al 1.05 1.43 24.64"]}, "notes_on_the_results": {"doubts": ["Few or none of the search's random starts led straight to this form, so a lower one may well exist."]}, "run_times": ["search for the boundary's low forms, on the learned potential NEP89 (in LAMMPS) and the learned potential PET-MAD, 4 runs: 1,107 to 1,608 s each on 16 vCPUs (AMD EPYC, Intel Xeon).", "r²SCAN relaxation of the bulk, in our DFT code (2 atoms): 17 s on 16 vCPUs (AMD EPYC).", "r²SCAN relaxation of one form of the boundary, with single points of it and of the perfect crystal, in our DFT code, 3 runs (104 to 116 atoms): 277 to 370 s each on 16 vCPUs (AMD EPYC).", "r²SCAN relaxation of one form of the boundary, with single points of it and of the perfect crystal, in our DFT code (204 atoms): 488 s on 32 vCPUs (AMD EPYC).", "r²SCAN single points of the bicrystal and the perfect crystal, in our DFT code, 3 runs (104 to 116 atoms): 669 to 1,425 s each on 32 vCPUs (AMD EPYC, Intel Xeon).", "search for the weakest cut, on the learned potential PET-MAD (104 atoms): 128 s on 16 vCPUs (AMD EPYC).", "r²SCAN relaxation and single point of the cleaved cell, in our DFT code, 2 runs (104 atoms): 792 to 867 s each on 32 vCPUs (AMD EPYC).", "PBEsol relaxation of the bulk, in our DFT code (2 atoms): 13 s on 16 vCPUs (AMD EPYC).", "PBEsol single points of the bicrystal and the perfect crystal, in our DFT code (104 atoms): 475 s on 16 vCPUs (AMD EPYC).", "PBEsol single point of the cleaved cell, in our DFT code (104 atoms): 257 s on 32 vCPUs (AMD EPYC).", "RPBE relaxation of the bulk, in our DFT code (2 atoms): 14 s on 16 vCPUs (AMD EPYC).", "RPBE single points of the bicrystal and the perfect crystal, in our DFT code (104 atoms): 429 s on 16 vCPUs (AMD EPYC).", "RPBE single point of the cleaved cell, in our DFT code (104 atoms): 463 s on 32 vCPUs (AMD EPYC)."]}